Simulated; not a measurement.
{"formula": "Sc3PtGa2Al3", "space_group": "P-62m", "property": "Bader charges", "method": {"name": "r²SCAN, with Bader's analysis of the density", "program": "our DFT code", "known_error": "In our tests on over 100 crystals, our DFT code's and VASP's mean charges of an element differed by 0.01 e in the median, and by about 0.3 e at most, in perchlorates, where our DFT code's match a calculation with all the electrons."}, "notes": ["A Bader charge is not an oxidation state: in a salt it's usually smaller, and in an alloy it also counts how the atoms share the space.", "Our own script averages the atoms' charges, and gives any maximum of the density on a bond between two like atoms of a non-metal or metalloid to those atoms.", "Electrons between the atoms, as in an electride, count as an atom's unless the density has a maximum there.", "The values leave out spin–orbit coupling."], "structure": {"cell": {"a": 6.674, "c": 4.113}, "sites": [["Sc", "3f", 0.4218, 0, 0], ["Pt", "1a", 0, 0, 0], ["Ga", "2d", "1/3", "2/3", 0.5], ["Al", "3g", 0.7599, 0, 0.5]], "relaxed_in": "r²SCAN", "starting_structure": "a guess, made by putting other elements into another crystal's structure, and relaxing or resizing it with learned potentials"}, "values": {"mean_charges_e": {"Sc": 1.53, "Pt": -4.04, "Ga": -2.37, "Al": 1.39}, "mean_basin_volumes_Å3": {"Sc": 11.7, "Pt": 36.0, "Ga": 29.0, "Al": 9.8}}, "ground_state": {"method": "r²SCAN", "program": "our DFT code", "energy_above_hull_meV_per_atom": 0, "magnetic_order": "none"}, "run_times": {"this_property": ["Our DFT code, r²SCAN single point with Bader charges (9 atoms, 768 k-points): 37 s on 4 vCPUs (AMD EPYC)."]}}